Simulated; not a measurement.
{"title": "Ordered monolayers of R–C≡CH (R = 1H,1H,2H,2H-perfluorodecyl) on bare Al(111)", "method": "Plane-wave PAW DFT in VASP 6.6.1, at 0 K with no vibrations. rev-vdW-DF2 relaxed the structures, and r²SCAN+rVV10, optB88-vdW and BEEF-vdW are single points on those. The three vdW-DFs use VASP's recommended PAW datasets at 500 eV, and r²SCAN+rVV10 harder ones at 600 eV. The single points have real-space projectors, a dipole correction and on a metal a finer mesh of k-points than the relaxations. Smearing is Gaussian, of 0.15 eV on a metal and otherwise 0.03, and energies are extrapolated to none. At each density, rigid molecules with extended chains were packed from random starts, the learned potential PET-MAD-S with D3 relaxed and varied the best of those, and DFT relaxed the lowest few. The free molecule is the lowest of up to four conformers, with its chain extended.", "known_errors": "This kind of calculation missed our marks against measured monolayers, each of which was compared at its measured density, or else at the one with the lowest energy per molecule. For 33 layers the change of work function was off by 0.5 to 0.6 eV (69 to 87%, by the functional), mostly too negative, which is about as poor as guessing one value. Only 8 of those were measured from a clean face, and there rev-vdW-DF2 was off by 0.4 eV (56%). The tilts of 22 were off by 23° (109%), mostly too large. The thicknesses of 13 were off by 18%, and the densities of 18 by 19%, both mostly too small. The energies are unchecked. A second, harder search of 55 random layers found a packing over 0.1 eV lower for 3 of them, by up to 0.3 eV (16%). It moved their changes of work function, which depend strongly on the packing, by about 0.14 eV (12%) on average, and by up to 1.6 eV. Finer k-points moved 16 layers' energies by at most 0.02 eV (0.3% on average). The layer is a perfect crystal with at most three molecules in its cell, on a flat face. So small a cell can space the heads unevenly, which overstates a layer's crowding. A real layer has disordered chains, domains and pinholes, and may rebuild the face, as thiolates do on Cu, Ag and Au by binding adatoms. The search started from the stated form of the head, with acidic protons free to move, so another form may be lower. No barrier to forming the layer, or to its falling apart, was calculated. The energies leave out the entropy that a gas loses on binding, and any solvent, so they don't by themselves say which density forms. ", "face": {"name": "bare Al(111)", "made": "The slab was cut from the bulk crystal, with 4 atomic layers. The lowest 2 are held at the bulk's places. It keeps the lattice constants of r²SCAN+rVV10, and was relaxed again in each layer's own cell.", "known_error": "This slab is thin: in single points with six more planes, three layers bound 0.05 to 0.14 eV (3 to 4%) more weakly, and their changes of work function were up to 0.1 eV (8%) more negative."}, "molecule": {"formula": "C₁₂H₅F₁₇", "smiles": "C#CCCC(F)(F)C(F)(F)C(F)(F)C(F)(F)C(F)(F)C(F)(F)C(F)(F)C(F)(F)F", "R": "1H,1H,2H,2H-perfluorodecyl"}, "equation": "R–C≡CH → RCC* + ½ H₂", "notation": "* marks what is on the face, and a negative energy is downhill from the clean face and the gas. A tilt is from the face's normal, and the thickness runs from the clean face's highest atom to each molecule's highest, both other than H, and is averaged over the cell's molecules. The change of work function is that of the vacuum level over the face, against that under the slab.", "layers": [{"molecules_per_nm²": 3.63, "area_per_molecule_Å²": 27.6, "molecules_in_the_cell": 1, "k_points": "8×8", "energy_of_the_equation_per_molecule_eV": {"rev-vdW-DF2": -1.1, "r²SCAN+rVV10": -1.21, "optB88-vdW": -1.56, "BEEF-vdW": -1.22}, "energy_per_area_in_rev-vdW-DF2_eV_per_nm²": -4.0, "change_of_work_function_eV": {"rev-vdW-DF2": 0.49, "r²SCAN+rVV10": 0.37, "optB88-vdW": 0.54, "BEEF-vdW": 0.59}, "work_function_of_the_clean_slab_eV": {"rev-vdW-DF2": 4.27, "r²SCAN+rVV10": 4.17, "optB88-vdW": 4.23, "BEEF-vdW": 4.28}, "tilt_of_each_tail_degrees": [6], "thickness_Å": 16.4, "gauche_bonds_within_the_cell's_tails": 0, "each_molecule's_bonds_to_the_face_Å": ["C–Al 2.01, C–Al 2.35"], "packings_relaxed_with_the_potential": 58, "DFT's_other_packings_above_it_eV_per_molecule": [0.0, 0.04]}, {"molecules_per_nm²": 2.9, "area_per_molecule_Å²": 34.4, "molecules_in_the_cell": 1, "k_points": "6×9", "energy_of_the_equation_per_molecule_eV": {"rev-vdW-DF2": -1.15, "r²SCAN+rVV10": -1.26, "optB88-vdW": -1.69, "BEEF-vdW": -1.15}, "energy_per_area_in_rev-vdW-DF2_eV_per_nm²": -3.4, "change_of_work_function_eV": {"rev-vdW-DF2": 0.37, "r²SCAN+rVV10": 0.29, "optB88-vdW": 0.42, "BEEF-vdW": 0.43}, "work_function_of_the_clean_slab_eV": {"rev-vdW-DF2": 4.24, "r²SCAN+rVV10": 4.13, "optB88-vdW": 4.2, "BEEF-vdW": 4.26}, "tilt_of_each_tail_degrees": [46], "thickness_Å": 12.6, "gauche_bonds_within_the_cell's_tails": 0, "each_molecule's_bonds_to_the_face_Å": ["C–Al 2.00, C–Al 2.30"], "packings_relaxed_with_the_potential": 71, "DFT's_other_packings_above_it_eV_per_molecule": [0.0, 0.08]}, {"molecules_per_nm²": 2.42, "area_per_molecule_Å²": 41.3, "molecules_in_the_cell": 1, "k_points": "6×8", "energy_of_the_equation_per_molecule_eV": {"rev-vdW-DF2": -1.17, "r²SCAN+rVV10": -1.34, "optB88-vdW": -1.67, "BEEF-vdW": -1.21}, "energy_per_area_in_rev-vdW-DF2_eV_per_nm²": -2.8, "change_of_work_function_eV": {"rev-vdW-DF2": 0.09, "r²SCAN+rVV10": 0.02, "optB88-vdW": 0.13, "BEEF-vdW": 0.15}, "work_function_of_the_clean_slab_eV": {"rev-vdW-DF2": 4.27, "r²SCAN+rVV10": 4.16, "optB88-vdW": 4.21, "BEEF-vdW": 4.27}, "tilt_of_each_tail_degrees": [56], "thickness_Å": 10.8, "gauche_bonds_within_the_cell's_tails": 0, "each_molecule's_bonds_to_the_face_Å": ["C–Al 2.00, C–Al 2.29"], "packings_relaxed_with_the_potential": 79}], "between_the_densities": {"molecules_per_nm²_with_the_lowest_energy_per_molecule": {"rev-vdW-DF2": 2.42, "r²SCAN+rVV10": 2.42, "optB88-vdW": 2.9, "BEEF-vdW": 3.63}, "one_density_is_within_0.05_eV_of_the_lowest_in_every_method": true, "energy_of_each_added_molecule_eV": {"from 2.42 to 2.90 per nm²": {"rev-vdW-DF2": -1.1, "r²SCAN+rVV10": -0.9, "optB88-vdW": -1.8, "BEEF-vdW": -0.8}, "from 2.90 to 3.63 per nm²": {"rev-vdW-DF2": -0.9, "r²SCAN+rVV10": -1.0, "optB88-vdW": -1.0, "BEEF-vdW": -1.5}}, "note": "An added molecule's energy is a small difference between two layers, which magnifies their errors several times."}, "structure_of_one_layer": {"molecules_per_nm²": 3.63, "cell_Å": [[2.82, 4.885, 0.0], [-2.82, 4.885, 0.0], [0.0, 0.0, 42.0]], "atoms_Å": ["Al -1.41 4.07 1.00 held", "Al 0.00 3.26 3.30 held", "Al 1.40 2.43 5.77", "Al 0.08 6.51 8.00", "Al 0.00 1.63 1.00 held", "Al -1.41 5.70 3.30 held", "Al 0.04 4.87 5.66", "Al 1.43 4.10 8.19", "Al 0.00 6.51 1.00 held", "Al 1.41 5.70 3.30 held", "Al 0.01 -0.02 5.64", "Al -1.46 4.14 7.95", "Al 1.41 4.07 1.00 held", "Al 0.00 8.14 3.30 held", "Al -1.37 2.41 5.68", "Al 0.01 1.64 8.34", "C 0.50 2.78 9.91", "C 0.84 3.65 10.73", "C 1.18 4.63 11.75", "C 0.95 4.05 13.16", "C 1.25 5.07 14.24", "F 2.56 5.51 14.16", "F 0.45 6.19 14.07", "C 1.01 4.50 15.67", "F 1.71 3.33 15.75", "F -0.33 4.21 15.77", "C 1.42 5.40 16.88", "F 2.79 5.44 16.95", "F 0.96 6.67 16.67", "C 0.86 4.88 18.25", "F -0.47 5.17 18.31", "F 1.03 3.53 18.30", "C 1.55 5.51 19.51", "F 1.72 6.84 19.30", "F 2.78 4.92 19.67", "C 0.72 5.31 20.83", "F -0.24 6.28 20.89", "F 0.11 4.08 20.79", "C 1.59 5.38 22.13", "F 2.33 4.24 22.22", "F 2.42 6.46 22.05", "C 0.76 5.51 23.45", "F 0.20 6.73 23.56", "F -0.21 4.57 23.50", "F 1.60 5.33 24.50", "H 0.57 5.54 11.61", "H 2.24 4.95 11.63", "H -0.09 3.73 13.27", "H 1.59 3.17 13.32"]}, "run_times": ["rev-vdW-DF2 relaxation of a molecule in VASP, with the learned potential PET-MAD-S choosing the steps (34 atoms): 715 s on 32 vCPUs (AMD EPYC).", "single points of a molecule in VASP, in rev-vdW-DF2, optB88-vdW, BEEF-vdW (34 atoms): 3,075 s on 32 vCPUs (AMD EPYC).", "single points of a molecule in VASP, in r²SCAN+rVV10 (34 atoms): 609 s on 32 vCPUs (AMD EPYC).", "single points of a molecule in VASP, in rev-vdW-DF2, optB88-vdW (34 atoms): 1,267 s on 32 vCPUs (AMD EPYC).", "rev-vdW-DF2 relaxation of a molecule in VASP, with the learned potential PET-MAD-S choosing the steps (2 atoms): 160 s on 8 vCPUs (AMD EPYC).", "single points of a molecule in VASP, in rev-vdW-DF2, optB88-vdW, BEEF-vdW (2 atoms): 206 s on 8 vCPUs (AMD EPYC).", "single points of a molecule in VASP, in r²SCAN+rVV10 (2 atoms): 183 s on 8 vCPUs (AMD EPYC).", "search over packings with the learned potential PET-MAD-S and D3, 3 runs (49 to 57 atoms): 335 to 484 s each on 16 vCPUs (AMD EPYC).", "rev-vdW-DF2 relaxation in VASP, with the learned potential PET-MAD-S choosing the steps, 11 runs (16 to 49 atoms): 446 to 3,747 s each on 16 vCPUs (AMD EPYC, Intel Xeon).", "single points in VASP, in rev-vdW-DF2, optB88-vdW, BEEF-vdW, 7 runs (16 to 49 atoms): 544 to 1,487 s each on 16 vCPUs (AMD EPYC, Intel Xeon).", "single points in VASP, in r²SCAN+rVV10, 6 runs (16 to 57 atoms): 755 to 2,571 s each on 32 vCPUs (AMD EPYC).", "single points in VASP, in rev-vdW-DF2, with spin (49 atoms): 1,239 s on 16 vCPUs (AMD EPYC).", "rev-vdW-DF2 relaxation in VASP, with the learned potential PET-MAD-S choosing the steps, 6 runs (53 to 57 atoms): 1,402 to 3,511 s each on 32 vCPUs (AMD EPYC, Intel Xeon).", "single points in VASP, in rev-vdW-DF2, optB88-vdW, BEEF-vdW, 3 runs (53 to 57 atoms): 1,325 to 1,793 s each on 32 vCPUs (AMD EPYC).", "single points in VASP, in rev-vdW-DF2, with spin, 2 runs (53 to 57 atoms): 451 to 566 s each on 32 vCPUs (AMD EPYC)."]}